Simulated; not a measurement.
{"material": "amorphous Si₇₆Sc₁₉Ti₅ oxide", "family": "silicate, aluminate and oxynitride glasses", "design": {"Al": 0, "Mg": 0, "Sr": 0, "La": 0, "Y": 0, "Sc": 19, "Ta": 0, "Ti": 5, "nitrogen": 0}, "nominal_atomic_percent": {"Si": 26.16, "Sc": 6.54, "Ti": 1.72, "O": 65.58}, "method": "One small cell of this glass, which a learned potential quenched from the melt. r²SCAN in the DFT code relaxed the atoms without spin, in a cell whose volume the potential had set, and HSE06 was run on the result. A gap lies between a cell's highest filled and lowest empty levels at Γ, so tail and defect states count. The formation energy is from the elements' crystals and O₂ and N₂ molecules, with no correction. The quench is many orders of magnitude faster than any real melt's, and the glass has no hydrogen or pores, so a deposited film may be denser or lighter. This composition may crystallise or unmix when it is really melted.", "check_against_measurements": "None of these values has been checked against measurements.", "atoms_in_the_cell": {"O": 53, "Sc": 6, "Si": 21, "Ti": 1}, "shows_crystalline_order": false, "formation_energy_ev_per_atom": -3.061, "r2scan_gap_ev": 3.746, "hse06_gap_ev": 5.084, "relaxation": {"converged": true, "steps": 8, "energy_change_ev": -0.133, "largest_force_left_ev_per_angstrom": 0.027}, "structure_from_the_learned_potential": {"cubic_cell_side_angstrom": 10.654, "positions_angstrom": {"O": [[2.943, 7.413, 4.633], [2.978, 4.296, 8.421], [0.444, 8.191, 8.093], [3.451, 6.872, 1.966], [10.263, 3.211, 7.345], [5.44, 7.41, 5.304], [3.526, 9.457, 9.243], [0.034, 1.446, 0.495], [1.348, 0.29, 9.173], [4.198, 0.893, 4.084], [8.347, 7.487, 9.009], [2.541, 2.573, 10.382], [8.01, 9.631, 4.23], [9.974, 5.793, 7.546], [8.618, 9.272, 6.941], [5.023, 2.837, 2.478], [0.571, 4.35, 9.504], [3.924, 6.979, 9.889], [9.724, 3.128, 2.22], [3.813, 5.712, 6.413], [5.054, 0.848, 10.407], [1.942, 9.863, 6.033], [2.757, 4.91, 0.342], [9.888, 7.985, 5.28], [6.268, 4.892, 5.425], [7.715, 6.621, 4.032], [1.602, 0.359, 3.737], [3.039, 0.999, 1.722], [7.501, 6.864, 6.696], [6.132, 3.558, 10.12], [4.312, 3.246, 6.381], [8.085, 1.866, 0.561], [6.729, 3.292, 7.47], [1.629, 3.546, 2.847], [6.382, 5.623, 8.674], [9.763, 7.859, 1.345], [1.764, 4.202, 6.12], [9.531, 10.016, 9.936], [3.612, 8.018, 7.265], [1.48, 7.186, 0.239], [10.458, 5.473, 3.14], [10.364, 3.359, 4.706], [6.235, 2.354, 4.953], [8.577, 4.202, 9.13], [10.148, 0.018, 5.248], [5.883, 8.169, 8.565], [1.293, 1.699, 6.033], [1.043, 9.709, 0.742], [7.398, 9.332, 1.625], [1.208, 7.993, 2.762], [9.176, 0.512, 2.478], [6.563, 0.822, 2.854], [3.482, 9.314, 2.872]], "Sc": [[9.532, 7.086, 3.436], [6.174, 2.051, 0.691], [3.061, 3.074, 1.706], [8.406, 8.687, 0.057], [1.912, 9.434, 7.886], [3.195, 0.565, 10.359]], "Si": [[9.116, 9.462, 5.433], [5.908, 3.465, 6.094], [0.684, 8.203, 1.216], [1.08, 0.3, 5.266], [6.753, 6.421, 5.275], [6.965, 4.101, 8.888], [9.4, 1.777, 1.437], [0.554, 3.122, 6.039], [2.13, 3.982, 9.737], [6.997, 7.027, 8.247], [4.288, 8.127, 8.796], [2.813, 7.872, 3.105], [0.093, 3.904, 3.211], [3.071, 0.206, 3.12], [10.003, 4.422, 8.4], [7.785, 10.37, 2.779], [0.241, 0.071, 10.337], [5.491, 1.775, 3.647], [3.947, 7.187, 5.862], [3.189, 4.317, 6.833], [2.952, 6.533, 0.451]], "Ti": [[9.631, 7.616, 7.348]]}}, "structure_relaxed_by_dft": {"cubic_cell_side_angstrom": 10.654, "positions_angstrom": {"O": [[2.918, 7.393, 4.631], [3.006, 4.233, 8.428], [0.431, 8.215, 8.088], [3.431, 6.882, 1.958], [10.256, 3.206, 7.326], [5.41, 7.411, 5.319], [3.52, 9.456, 9.265], [0.067, 1.454, 0.518], [1.34, 0.305, 9.158], [4.22, 0.901, 4.081], [8.336, 7.517, 9.002], [2.574, 2.568, 10.41], [8.044, 9.574, 4.187], [9.973, 5.802, 7.589], [8.656, 9.277, 6.933], [5.037, 2.817, 2.452], [0.58, 4.303, 9.488], [3.879, 6.968, 9.882], [9.722, 3.159, 2.198], [3.784, 5.717, 6.447], [5.089, 0.822, 10.434], [1.915, 9.836, 6.028], [2.739, 4.908, 0.339], [9.893, 7.971, 5.273], [6.226, 4.908, 5.429], [7.674, 6.617, 4.028], [1.619, 0.378, 3.744], [3.055, 1.006, 1.731], [7.49, 6.871, 6.689], [6.116, 3.523, 10.078], [4.316, 3.248, 6.366], [8.11, 1.845, 0.541], [6.743, 3.29, 7.446], [1.635, 3.588, 2.838], [6.416, 5.605, 8.679], [9.741, 7.899, 1.377], [1.763, 4.184, 6.115], [9.527, 10.049, 9.968], [3.584, 8.035, 7.269], [1.449, 7.186, 0.266], [10.442, 5.489, 3.176], [10.379, 3.34, 4.689], [6.251, 2.372, 4.933], [8.584, 4.155, 9.136], [10.145, 0.019, 5.209], [5.857, 8.129, 8.576], [1.298, 1.68, 6.048], [1.051, 9.701, 0.72], [7.402, 9.375, 1.599], [1.207, 8.022, 2.768], [9.194, 0.532, 2.487], [6.593, 0.839, 2.854], [3.502, 9.317, 2.895]], "Sc": [[9.478, 7.084, 3.45], [6.212, 2.068, 0.696], [3.068, 3.075, 1.721], [8.394, 8.735, 0.052], [1.894, 9.469, 7.898], [3.267, 0.564, 10.38]], "Si": [[9.125, 9.452, 5.416], [5.909, 3.466, 6.079], [0.661, 8.223, 1.234], [1.075, 0.292, 5.262], [6.73, 6.433, 5.285], [6.974, 4.073, 8.873], [9.412, 1.779, 1.432], [0.555, 3.105, 6.033], [2.135, 3.959, 9.738], [7.001, 7.016, 8.243], [4.266, 8.124, 8.8], [2.802, 7.882, 3.107], [0.084, 3.912, 3.204], [3.091, 0.215, 3.132], [9.997, 4.401, 8.391], [7.81, 10.384, 2.775], [0.256, 0.09, 10.34], [5.512, 1.777, 3.633], [3.918, 7.183, 5.878], [3.187, 4.297, 6.832], [2.911, 6.529, 0.449]], "Ti": [[9.64, 7.627, 7.34]]}}, "run_times": ["a learned potential's quench at 7 K/ps in LAMMPS, 4 melts to a run, 4 runs (398 to 401 atoms): 3,790 to 4,276 s each on 4 vCPUs (AMD EPYC).", "a learned potential's quench of 6 small cells in LAMMPS (81 atoms): 257 s on 4 vCPUs (AMD EPYC).", "r²SCAN relaxation, 6 runs (79 to 81 atoms): 36 to 146 s each on 16 vCPUs (AMD EPYC, Intel Xeon).", "r²SCAN single point, 6 runs (79 to 81 atoms): 6 to 16 s each on 16 vCPUs (AMD EPYC, Intel Xeon).", "HSE06 single point, 6 runs (79 to 81 atoms): 17 to 35 s each on 16 vCPUs (AMD EPYC, Intel Xeon)."]}